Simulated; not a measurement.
{"property": "binding of a point defect to a dislocation", "host": "Ir", "host_structure": "fcc", "dislocation": "1/2⟨110⟩ 60° dislocation", "burgers_vector": "1/2⟨110⟩, 2.71 Å long", "line": "⟨110⟩", "glide_plane": "{111}", "defect": "Sc in place of Ir", "series": ["Substitutes for Ir, and its vacancy, at the 1/2⟨110⟩ 60° dislocation in Ir, by defect", "Sc in place of Ir at the dislocations of Ir, by dislocation", "Substitutional Sc at the 1/2⟨110⟩ 60° dislocation in fcc elements, by host"], "definition": "The defect's energy in the perfect crystal less that at its best place found at the core, each over the same cell without it, so that a positive value means attraction. The defect is defined by the atoms added and removed, and may take any shape.", "cell": "A periodic cell of 630 atoms, 8.1 Å long along the line, has two straight dislocations of opposite sign. Each lies 24 Å from the nearest other, and the cell was strained to cancel its mean normal stresses across the line, which leaves shear stresses of up to 2.5 GPa. Like dislocations repeat every 41 Å on a glide plane, which makes a split or spread core narrower than a lone one. One dislocation takes the defect.", "method": "Plane-wave PAW DFT in our DFT code, at 0 K, with no vibrations or spin–orbit coupling. Every run has a cutoff of 330 eV (the middle of its fade, and below the program's default for many elements), with our DFT code's larger frozen core for Ir, and Gaussian smearing of 0.25 eV. PBEsol relaxed the structures, at its own lattice. The values in r²SCAN and RPBE are single points on those, scaled to each one's own volume. Each supercell's energy follows our DFT code's search for lower electronic states, magnetic ones included. The reference is a perfect supercell of 243 atoms with the same length along the line. Forces are under 0.02 eV/Å, with the atoms over 11 Å across the line from the defect held, on a 1×1×2 k-mesh that is shifted by a quarter step. Half-shifted meshes of 2×2×8 and 3×3×8 in the two cells, run from the same moments with no new search, change PBEsol's binding by +0.03 eV, which is added to each method's value. They also decide between places within 0.08 eV.", "search": "At the core the learned potential PET-MAD made 42 relaxations, from unlike sites and from random leaps. DFT relaxed 5 structures: the lowest of those and some sites picked for their strain or bonding. The perfect crystal was searched likewise, with 1 in DFT.", "known_errors": "This kind of calculation narrowly missed its check against measurements. r²SCAN gave 9 of 13 bindings within a factor of 1.5 (median error 18%), while H in Al, N in Fe, O in Ta and Ag in Al were 36 to 70% too weak. Differences between like cases had 13 of 16 signs right, but a median error of 53%, where 50% was allowed. That covers only the hosts Al, Fe, Ni, Cu, Ag, Ta and W. In a test with embedded-atom potentials, this cell bound a vacancy 15% more strongly in Al and 26% more strongly in Cu than a cell over twice as wide. In 5 DFT repeats, a line at least half as long again changed the binding by 0.015 eV (3%) on average. In 11 random cases, a search twice as wide and from another seed changed none by over 0.03 eV (3%). On nine bindings in Al, Cu, Mo and W, eight of them in smaller cells, r²SCAN in VASP differed by 0.012 eV (2%) on average, and by at most 0.035 eV (9%). On 27 in Al, Nb and Ta it differed by 0.029 eV (4%) on average, and most for Fe, whose moments differed too: by 0.12 eV (14%) in Ta, and by 0.23 eV in Nb, where our DFT code found no binding. In 58 tests of r²SCAN, PBEsol and RPBE on small cells, these settings gave forces within 0.5% of those at 600 eV with the default cores.", "binding_energy_eV": {"PBEsol": 0.9, "r²SCAN": 0.94, "RPBE": 0.88}, "agreement": "All find attraction. They span 0.06 eV, or 7% of their mean size.", "by_place": {"about": "PBEsol's binding at each unlike place that it relaxed, on the relaxations' mesh, plus the finer meshes' change of the best place's binding. So the other rows can be 0.1 eV off.", "columns": ["x from the core's middle (Å)", "y", "the clean site's volume (% over the crystal's)", "nearest atoms", "binding (eV)"], "rows": [[-3.4, 1.3, 8.2, "13 Ir at 2.65–3.15 Å", 0.9], [-0.9, 1.3, 5.9, "12 Ir at 2.64–2.95 Å", 0.83], [0.2, -12.1, -0.2, "12 Ir at 2.70–2.74 Å", 0.05, "between the dislocations"], [-2.8, -3.2, -3.2, "12 Ir at 2.62–2.77 Å", -0.09], [-3.5, -0.8, -2.1, "12 Ir at 2.60–3.19 Å", -0.19]]}, "structures_in_PBEsol": {"about": "Of the main states. Atoms are given in Å from the guest, with z along the line, and at the core y normal to {111}. The crystal's nearest neighbours are 2.71 Å apart. A Löwdin charge depends on its basis, and suits only a comparison of the two places.", "clean_core": {"atoms_unlike_the_crystal's_by_common_neighbour_analysis_in_2.71_ang_of_line": {"hcp": 7, "other": 3}}, "at_the_core": {"ang_from_the_core's_middle": 3.6, "side": "away from the extra half-plane (stretched)", "clean_site's_Voronoi_volume_percent_over_the_crystal's": 8.2, "nearest_atoms": "13 Ir at 2.65–3.15 Å", "ang_off_its_site": 0.07, "host_atoms_that_moved_over_0.3_bonds": 0, "Lowdin_charge_e": 0.22, "moment_added_to_the_cell_muB": 0.0, "atoms": ["Sc 0.00 0.00 0.00", "Ir -0.13 -2.31 1.30", "Ir 0.04 0.04 -2.69", "Ir 0.03 0.04 2.70", "Ir -0.87 2.24 -1.25", "Ir -0.13 -2.31 -1.49", "Ir 1.66 2.22 0.14", "Ir -0.88 2.24 1.47", "Ir 2.61 0.06 -1.34", "Ir 2.61 0.06 1.40", "Ir -2.63 0.13 1.38", "Ir -2.64 0.13 -1.35", "Ir 2.08 -2.17 -0.11", "Ir -2.32 -2.14 -0.06", "Ir 1.61 2.19 -2.56", "Ir 1.60 2.19 2.83", "Ir 2.09 -2.21 2.59", "Ir -3.29 2.35 0.08"]}, "in_the_perfect_crystal": {"nearest_atoms": "12 Ir at 2.69–2.73 Å", "ang_off_its_site": 0.0, "host_atoms_that_moved_over_0.3_bonds": 0, "Lowdin_charge_e": 0.12, "moment_added_to_the_cell_muB": 0.0, "atoms": ["Sc 0.00 0.00 0.00", "Ir 0.00 0.00 2.69", "Ir 0.00 0.00 -2.69", "Ir -0.79 2.23 1.36", "Ir 0.79 -2.23 -1.36", "Ir 2.37 0.00 1.36", "Ir -2.37 0.00 -1.36", "Ir -0.79 2.23 -1.36", "Ir 0.79 -2.23 1.36", "Ir -2.37 0.00 1.36", "Ir 2.37 0.00 -1.36", "Ir 1.58 2.23 0.00", "Ir -1.58 -2.23 0.00", "Ir 1.56 2.20 2.70", "Ir -1.56 -2.20 -2.70", "Ir 1.56 2.20 -2.70", "Ir -1.56 -2.20 2.70", "Ir -3.12 2.21 0.00", "Ir 3.12 -2.21 0.00"]}}, "run_times": ["PBEsol relaxation of the host alone in the dipole's cell, with a search for lower electronic states, in our DFT code (630 atoms): 256 s on one H200.", "a search of a defect's sites and shapes, with the learned potential PET-MAD, 2 runs (243 to 630 atoms): 89 to 179 s each on 16 vCPUs (AMD EPYC).", "PBEsol relaxation of the defect in the dipole's cell, with a search for lower electronic states, in our DFT code, 4 runs (630 atoms): 220 to 226 s each on one H100.", "PBEsol relaxation of the defect in the dipole's cell, with a search for lower electronic states, in our DFT code (630 atoms): 223 s on one H200.", "PBEsol single point of the host alone in the dipole's cell, on a finer mesh, in our DFT code, 2 runs (630 atoms): 245 to 369 s each on one H200.", "PBEsol single point of the defect in the dipole's cell, on a finer mesh, in our DFT code, which lacked memory, which ended unfinished, 2 runs: 514 to 678 s each on 32 vCPUs (AMD EPYC).", "PBEsol single point of the defect in the dipole's cell, on a finer mesh, in our DFT code, 2 runs (630 atoms): 491 to 506 s each on one H100.", "r²SCAN single point of the defect in the dipole's cell, with a search for lower electronic states, in our DFT code (630 atoms): 298 s on one H100.", "r²SCAN single point of the host alone in the dipole's cell, with a search for lower electronic states, in our DFT code (630 atoms): 294 s on one H200.", "RPBE single point of the defect in the dipole's cell, with a search for lower electronic states, in our DFT code (630 atoms): 197 s on one H100.", "RPBE single point of the host alone in the dipole's cell, with a search for lower electronic states, in our DFT code (630 atoms): 198 s on one H200.", "PBEsol relaxation of the host alone in the perfect supercell, with a search for lower electronic states, in our DFT code (243 atoms): 751 s on 16 vCPUs (AMD EPYC).", "PBEsol relaxation of the defect in the perfect supercell, with a search for lower electronic states, in our DFT code (243 atoms): 950 s on 16 vCPUs (AMD EPYC).", "PBEsol single point of the host alone in the perfect supercell, on a finer mesh, in our DFT code (243 atoms): 41 s on one H200.", "PBEsol single point of the defect in the perfect supercell, on a finer mesh, in our DFT code (243 atoms): 42 s on one H200.", "r²SCAN single point of the defect in the perfect supercell, with a search for lower electronic states, in our DFT code (243 atoms): 1,392 s on 16 vCPUs (AMD EPYC).", "r²SCAN single point of the host alone in the perfect supercell, with a search for lower electronic states, in our DFT code (243 atoms): 1,219 s on 16 vCPUs (AMD EPYC).", "RPBE single point of the defect in the perfect supercell, with a search for lower electronic states, in our DFT code (243 atoms): 722 s on 16 vCPUs (AMD EPYC).", "RPBE single point of the host alone in the perfect supercell, with a search for lower electronic states, in our DFT code (243 atoms): 890 s on 16 vCPUs (AMD EPYC)."]}